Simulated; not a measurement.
{"series": "Pairs of Al on a site of La with a defect on a site of La in hexagonal La2O3, at the charge -1", "what_changes": "the partner", "about": "These values are gathered from the members' own records, and the series may have further members that aren't given here. A pair of members is compared in the methods that have both. The methods disagree on it if two put it in opposite orders, each by more than any stated margin, and it's otherwise too close to tell if one is within that margin. Signs are counted likewise. A percentage is null where the mean size is within the margin. Agreement between methods doesn't show that they're right.", "quantities": [{"quantity": "the relaxation volume with the Fermi level tied to the valence band's edge, in Å³", "methods_and_checks": ["Plane-wave PAW DFT, from supercells' stresses, with each method on its own lattice. Against measurements, and as a share of their mean size, HSE06 missed the volumes of 12 dopants in Si, Ge, GaAs and diamond by 20% on average, the pressure shifts of 16 levels in Si, Ge, GaAs and InP by 19%, and the traceless dipoles of 6 defects in Si and diamond by 26%, with every clear sign right. Most of those levels' shifts are largely the band's own. No other host was checked, and so no oxide or nitride."], "members": [{"member": "Ge on a site of La", "HSE06": -6.9, "DD-r²SCAN": -9.0, "r²SCAN": -9.0}, {"member": "Hf on a site of La", "HSE06": -4.8, "DD-r²SCAN": -7.4, "r²SCAN": -7.8}, {"member": "Si on a site of La", "note": "This volume probably depends on the supercell.", "HSE06": 5.6}, {"member": "Zr on a site of La", "HSE06": -5.2, "DD-r²SCAN": -7.6, "r²SCAN": -7.9}]}]}